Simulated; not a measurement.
{"material": "I4/mcm Ta₂Ni(211) on R-3m KPrO₂(10-14)", "family": "metals on semiconductors and insulators", "design": {"substrate": "KPrO2", "film": "Ta2Ni", "fit": 1}, "method": "One abrupt interface between two stoichiometric slabs in vacuum, at 0 K, with the film strained to the substrate. Indices are on the axes of each space group's standard setting. Each crystal was relaxed beforehand in r²SCAN+rVV10 in VASP. The learned potential PET-MAD ranked its faces and endings, and with D3 chose the arrangement, and but for magnetic metals and some other magnets set the film's thinning and inner displacements and each slab's far face, which DFT holds as they are. r²SCAN+rVV10 in our DFT code (PAW, 480 eV, dipole correction) relaxed up to 6 Å on each side of the interface, and the same atoms of each slab alone, for up to three pairs of endings. The values are those of the pair with the highest work of separation less the cost of its two cuts, which is the potential's less what the bare slabs gain in DFT. Band edges are those of the unstrained bulk crystals in HSE06, plus any spin–orbit shift from r²SCAN in VASP, lined up by the atoms' potentials in each slab's middle, and followed to the interface along any field there.", "check_against_measurements": {"summary": "The barriers were compared with published measurements on 249 pairs, whatever face was measured and with a pair's two barriers related by its measured gap, and were 0.45 eV off for electrons and 0.53 for holes (root mean square), with the largest misses on wide gaps. Their differences between two substrates under one metal beat predicting none, though for electrons only narrowly without the gaps of over 5 eV, but those between two metals on one substrate didn't: they were 0.44 eV off against 0.38, though 70% of those measured at 0.2 eV or more had the right sign. The works were compared with those of 62 pairs, mostly from liquid drops on ceramics or glass and then raised by 28% (the median by which the solid metals' calculated surface energies exceed their liquids' measured surface tensions), and were 0.76 J/m² too high on average, most of all on nitrides, SiC and diamond, and their differences were worse than predicting none (1.04 against 0.54 J/m²). The dipole is unchecked. Where two metals' barriers were calculated to differ by 0.65 eV or more, the measured difference was typically a third of that, so a ranking of metals is the calculation's, and may not hold in real contacts. The 25 electron barriers that were calculated at 0.6 eV or less, with 1.5 eV or more for holes, were 0.5 eV too low on average. About a fifth of the library was added after this comparison: most of its magnets, ordered alloys and semimetals, every crystal of over 24 atoms, and those with Pr, Nd or a noble gas. Eleven electron barriers with those metals, seven of them Cr's, were then 0.77 eV off, or 0.43 without Cr on BN, which was 2.2 eV too low. Three more were stopped unfinished.", "properties": {"electron barrier": {"bar": "missed, with an error in a change of substrate of 0.63 eV, against a bar of 0.40 and 1.31 for predicting no change", "least_change_taken_as_resolved": "0.65 eV"}, "hole barrier": {"bar": "missed, with an error in a change of substrate of 0.80 eV, against a bar of 0.40 and 1.71 for predicting no change", "least_change_taken_as_resolved": "0.8 eV"}}, "failed": {"a barrier's change between two metals on one substrate": "an error of 0.44 eV, against a bar of 0.40 and 0.38 for predicting no change", "work of separation": "an error in a change of 1.04 J/m², against a bar of 0.45 and 0.54 for predicting no change"}}, "known_limit": "Against measurements of liquid metals on crystals with a gap, this method's works of separation did worse than predicting no change. They are those of ideal, clean faces, and can be many times the measured ones, above all on diamond, SiC and nitrides.", "warnings": ["The 4f electrons of Pr are held in the core, as for a trivalent atom, by pslibrary's PAW files with an added f projector that was set by agreement with VASP.", "In real KPrO₂, 4f levels can lie inside this gap, which may then be narrower by over 1 eV, with a higher valence edge, and neither code has them.", "Nothing tests how far the two crystals would react in time, or whether this interface could be grown. Other faces, endings or oxygen contents can give very different values."], "caution": "Some of these results are doubtful; see the notes after them.", "substrate": {"formula": "KPrO2", "space_group": "R-3m", "lattice_lengths_A": [3.647, 3.647, 18.618], "face": "(10-14)", "cells_in_the_ending": 1, "outer_planes_before_relaxing": "KPrO, O at 0.4 Å, KPrO at 2.7 Å, O at 3.0 Å", "on_the_relaxed_bare_face": "each element's outermost atom lies at a depth of 0.0 Å for K, 0.1 Å for O and 0.2 Å for Pr", "hse06_gap_eV": 5.02, "r2scan_rvv10_gap_without_spin_orbit_coupling_eV": 4.01, "spin_orbit_coupling_included": true, "bare_ionisation_energy_eV": 4.92, "bare_electron_affinity_eV": -0.1}, "film": {"formula": "Ta2Ni", "space_group": "I4/mcm", "lattice_lengths_A": [6.167, 6.167, 4.831], "face": "(211)", "cells_in_the_ending": 1, "outer_planes_before_relaxing": "TaNi, Ta₂ at 0.6 Å, TaNi at 1.1 Å, TaNi at 2.5 Å", "on_the_relaxed_bare_face": "each element's outermost atom lies at a depth of 0.0 Å for Ni and 0.4 Å for Ta", "note": "The lattice lengths are the unstrained crystal's, and the bare levels the strained film's.", "bare_work_function_eV": 4.53}, "fit": "3 cells of Ta₂Ni(211) on 4 of KPrO₂(10-14), with [11-3] along [3-2-1-1], in 109.4 Å² and 202 atoms; the film is strained by −1.0% and −3.9% in the plane and +2.5% along its normal", "values": {"electron_barrier_eV": 1.07, "hole_barrier_eV": 3.96, "work_of_separation_J_per_m2": 1.58, "shortest_distance_across_A": 1.94, "interface_dipole_eV": 3.57}, "standard_errors": {}, "definitions": {"electron_barrier_eV": "The substrate's conduction edge less the Fermi level.", "hole_barrier_eV": "The Fermi level less the substrate's valence edge.", "work_of_separation_J_per_m2": "The energy to part the interface into two relaxed slabs, with the film still strained.", "shortest_distance_across_A": "The shortest distance between an atom of the substrate and one of the film.", "interface_dipole_eV": "How far joining raises the film's levels against the substrate's, from where a common vacuum level puts them."}, "search": ["the learned potential PET-MAD, with D3's dispersion, relaxed 48 placings of 3 pairs of endings, and has a work of separation of 1.62 J/m² for this one", "KPrO₂ ends, before relaxing and in one cell of its face, in KPrO, O at 0.4 Å, KPrO at 2.7 Å, O at 3.0 Å", "Ta₂Ni ends, before relaxing and in one cell of its face, in TaNi, Ta₂ at 0.6 Å, TaNi at 1.1 Å, TaNi at 2.5 Å", "the potential has no spin, and was given La in place of Pr"], "other_endings": ["in the same DFT with Ta₂Ni ending in Ta, Ta₂ at 0.4 Å, TaNi at 0.9 Å, TaNi at 2.3 Å, which ranks 0.29 J/m² behind: electron barrier 0.98 eV, hole barrier 4.04 eV, dipole +3.35 eV and work of separation 1.49 J/m², with a bare work function of 4.23 eV for Ta₂Ni and Ta–O nearest across (its joined cell's furthest atom, of O, moved 1.06 Å; less sure, for a field in a slab and the start of a reaction or of mixing)", "in the same DFT with Ta₂Ni ending in Ni, TaNi at 1.3 Å, Ta₂ at 1.8 Å, TaNi at 2.3 Å, which ranks 0.57 J/m² behind: electron barrier 2.36 eV, hole barrier 2.66 eV, dipole +2.03 eV and work of separation 1.23 J/m², with a bare work function of 4.29 eV for Ta₂Ni and Ni–O nearest across (its joined cell's furthest atom, of Ni, moved 0.67 Å)"], "bonding": "shortest distance across 1.94 Å (Ta–O, the film's atom first); contacts within 1.17 times their covalent radii and 0.7 Å of both atoms' shortest: Ta–O 3.7 per nm² at 1.94–2.00 Å, Ni–Pr 5.5 per nm² at 3.01–3.53 Å, Ni–K 1.8 per nm² at 3.21–3.30 Å, Ta–Pr 3.7 per nm² at 3.23–3.90 Å, Ta–K 5.5 per nm² at 3.58–3.98 Å", "structure": {"cell_A": [[3.647, 7.5, 0.0], [-10.941, 7.5, 0.0], [0.0, 0.0, 43.2]], "symbols": "O K Pr O O K Pr O O K Pr O O K Pr O O K Pr O O K Pr O O K Pr O O K Pr O O K Pr O O K Pr O O K Pr O O K Pr O O K Pr O O K Pr O O K Pr O O K Pr O O K Pr O O K Pr O O K Pr O O K Pr O O K Pr O O K Pr O O K Pr O O K Pr O O K Pr O O K Pr O O K Pr O O K Pr O Ni Ta Ta Ta Ta Ni Ni Ta Ta Ta Ta Ni Ni Ta Ta Ta Ta Ni Ni Ta Ta Ta Ta Ni Ni Ta Ta Ta Ta Ni Ni Ta Ta Ta Ta Ni Ni Ta Ta Ta Ta Ni Ni Ta Ta Ta Ta Ni Ni Ta Ta Ta Ta Ni Ni Ta Ta Ta Ta Ni Ni Ta Ta Ta Ta Ni Ni Ta Ta Ta Ta Ni Ni Ta Ta Ta Ta Ni Ni Ta Ta Ta Ta Ni Ni Ta Ta Ta Ta Ni", "substrate_atoms": 112, "positions_from_the_learned_potential_A": [[-9.12, 6.49, 6.99], [-3.64, 11.82, 6.88], [-3.65, 7.96, 7.05], [-5.47, 9.63, 7.24], [-3.65, 8.25, 9.4], [-5.47, 13.59, 9.67], [-5.47, 9.88, 9.61], [-3.65, 11.45, 9.85], [-5.47, 10.06, 12.11], [-3.65, 7.91, 12.3], [-3.65, 11.66, 12.3], [-5.47, 13.25, 12.48], [-3.65, 11.83, 14.72], [-5.47, 9.68, 14.91], [-5.47, 13.43, 14.91], [-3.65, 7.53, 15.1], [-5.47, 13.61, 17.33], [-3.65, 11.45, 17.52], [-3.65, 7.7, 17.52], [-5.47, 9.3, 17.71], [-3.64, 7.96, 20.0], [-5.48, 13.32, 20.25], [-5.47, 9.61, 20.14], [-3.59, 11.22, 20.57], [-5.42, 9.83, 22.51], [-7.18, 7.49, 22.93], [-7.27, 11.11, 23.02], [-5.48, 12.93, 23.46], [-5.47, 6.49, 6.99], [-3.64, 4.32, 6.88], [-0.0, 7.96, 7.05], [-1.82, 9.63, 7.24], [0.0, 8.25, 9.4], [-5.47, 6.09, 9.67], [-1.83, 9.88, 9.61], [-3.65, 3.95, 9.85], [-1.82, 10.06, 12.11], [-0.0, 7.91, 12.3], [-3.65, 4.16, 12.3], [-5.47, 5.75, 12.48], [-3.65, 4.33, 14.72], [-1.82, 9.68, 14.91], [-5.47, 5.93, 14.91], [-0.0, 7.53, 15.1], [-5.47, 6.11, 17.33], [-3.65, 3.95, 17.52], [-0.0, 7.7, 17.52], [-1.82, 9.3, 17.71], [-0.08, 7.9, 19.99], [-5.43, 5.8, 20.2], [-1.84, 9.56, 20.16], [-3.68, 3.63, 20.51], [-1.92, 9.64, 22.76], [-3.65, 7.67, 22.77], [-3.68, 11.22, 23.03], [-4.86, 5.52, 23.54], [1.82, 6.49, 6.99], [-7.29, 11.82, 6.88], [-7.3, 7.96, 7.05], [-9.12, 9.63, 7.24], [-7.29, 8.25, 9.4], [1.83, 6.09, 9.67], [-9.12, 9.88, 9.61], [-7.29, 11.45, 9.85], [-9.12, 10.06, 12.11], [-7.29, 7.91, 12.3], [-7.29, 11.66, 12.3], [1.82, 5.75, 12.48], [-7.29, 11.83, 14.72], [-9.12, 9.68, 14.91], [1.82, 5.93, 14.91], [-7.29, 7.53, 15.1], [1.82, 6.11, 17.33], [-7.29, 11.45, 17.52], [-7.29, 7.7, 17.52], [-9.12, 9.3, 17.71], [-7.23, 7.94, 20.0], [1.78, 5.74, 20.21], [-9.1, 9.51, 20.16], [-7.28, 11.21, 20.53], [-8.96, 9.62, 22.49], [3.34, 7.31, 22.99], [0.06, 3.32, 23.03], [1.23, 5.48, 23.54], [-1.83, 6.49, 6.99], [0.0, 4.32, 6.88], [-0.0, 0.46, 7.05], [-1.82, 2.13, 7.24], [0.0, 0.75, 9.4], [-1.82, 6.09, 9.67], [-1.83, 2.38, 9.61], [-0.0, 3.95, 9.85], [-1.82, 2.56, 12.11], [-0.0, 0.41, 12.3], [-0.0, 4.16, 12.3], [-1.82, 5.75, 12.48], [-0.0, 4.33, 14.72], [-1.82, 2.18, 14.91], [-1.82, 5.93, 14.91], [-0.0, 0.03, 15.1], [-1.82, 6.11, 17.33], [-0.0, 3.95, 17.52], [-0.0, 0.2, 17.52], [-1.82, 1.8, 17.71], [0.01, 0.39, 19.98], [-1.82, 5.7, 20.11], [-1.82, 2.0, 20.15], [0.01, 3.6, 20.52], [-1.86, 2.0, 22.44], [-0.26, 7.46, 22.73], [-3.64, 3.47, 23.0], [-1.76, 4.67, 23.75], [-3.14, 9.65, 36.32], [-5.53, 13.0, 35.93], [2.86, 7.44, 35.64], [-5.6, 10.1, 35.56], [-3.17, 11.97, 35.23], [-9.3, 7.9, 35.2], [-6.77, 13.72, 33.85], [-3.11, 9.64, 33.69], [-5.55, 11.54, 33.31], [-8.0, 6.67, 33.21], [-5.61, 8.58, 32.89], [-3.12, 12.02, 32.65], [-4.31, 10.31, 31.43], [-6.69, 13.77, 31.23], [-7.95, 8.17, 30.9], [-6.73, 10.78, 30.78], [-4.35, 12.68, 30.45], [-5.51, 8.63, 30.24], [3.02, 6.93, 29.03], [-4.21, 10.36, 28.8], [-6.68, 12.29, 28.49], [-9.13, 7.41, 28.35], [-6.72, 9.31, 28.05], [-4.28, 12.73, 27.82], [-5.38, 11.02, 26.5], [3.15, 7.0, 26.47], [-4.24, 8.82, 26.09], [-2.94, 11.43, 26.15], [-5.49, 13.25, 25.42], [-6.69, 9.33, 25.44], [-8.0, 9.65, 36.32], [0.55, 5.5, 35.93], [-2.0, 7.44, 35.64], [0.48, 2.6, 35.56], [-8.03, 11.97, 35.23], [0.43, 7.9, 35.2], [-0.69, 6.22, 33.85], [-7.97, 9.64, 33.69], [0.52, 4.04, 33.31], [1.73, 6.67, 33.21], [0.47, 1.08, 32.89], [-7.98, 12.02, 32.65], [-9.17, 10.31, 31.43], [-0.62, 6.27, 31.23], [1.77, 8.17, 30.9], [-0.65, 3.28, 30.78], [1.72, 5.19, 30.46], [-10.38, 8.63, 30.24], [-1.84, 6.94, 28.98], [-9.1, 10.38, 28.79], [-0.63, 4.79, 28.43], [0.6, 7.42, 28.33], [-0.66, 1.84, 28.04], [1.78, 5.26, 27.82], [0.62, 3.59, 26.46], [-1.76, 7.07, 26.37], [-9.13, 8.82, 26.03], [-7.84, 11.46, 26.18], [0.82, 5.87, 25.42], [-0.68, 1.89, 25.5], [-1.92, 2.15, 36.32], [-4.32, 5.5, 35.93], [-6.86, 7.44, 35.64], [-0.74, 10.1, 35.56], [-1.95, 4.47, 35.23], [-4.43, 7.9, 35.2], [-5.55, 6.22, 33.85], [-1.9, 2.14, 33.69], [-4.34, 4.04, 33.31], [-3.13, 6.67, 33.21], [-0.74, 8.58, 32.89], [-1.9, 4.52, 32.65], [-3.09, 2.81, 31.43], [-5.48, 6.27, 31.23], [-3.09, 8.17, 30.9], [-1.87, 10.78, 30.78], [-3.13, 5.19, 30.42], [-0.66, 8.63, 30.22], [-6.71, 6.92, 29.03], [-3.01, 2.9, 28.78], [-5.44, 4.78, 28.46], [-4.26, 7.38, 28.35], [-1.83, 9.31, 27.93], [-3.03, 5.25, 27.7], [-4.11, 3.55, 26.39], [-6.73, 7.0, 26.47], [0.65, 8.87, 26.06], [-1.75, 4.34, 25.67], [-4.48, 5.86, 25.44], [-1.86, 9.39, 25.06]], "relaxed_positions_A": [[-9.12, 6.49, 6.99], [-3.64, 11.82, 6.88], [-3.65, 7.96, 7.05], [-5.47, 9.63, 7.24], [-3.65, 8.25, 9.4], [-5.47, 13.59, 9.67], [-5.47, 9.88, 9.61], [-3.65, 11.45, 9.85], [-5.47, 10.06, 12.11], [-3.65, 7.91, 12.3], [-3.65, 11.66, 12.3], [-5.47, 13.25, 12.48], [-3.65, 11.83, 14.72], [-5.47, 9.68, 14.91], [-5.47, 13.43, 14.91], [-3.65, 7.53, 15.1], [-5.47, 13.61, 17.33], [-3.65, 11.45, 17.52], [-3.65, 7.7, 17.52], [-5.47, 9.3, 17.71], [-3.66, 7.94, 19.96], [-5.47, 13.29, 20.27], [-5.48, 9.59, 20.12], [-3.65, 11.2, 20.48], [-5.47, 9.76, 22.49], [-7.21, 7.49, 22.88], [-7.28, 11.09, 22.98], [-5.47, 12.9, 23.43], [-5.47, 6.49, 6.99], [-3.64, 4.32, 6.88], [-0.0, 7.96, 7.05], [-1.82, 9.63, 7.24], [0.0, 8.25, 9.4], [-5.47, 6.09, 9.67], [-1.83, 9.88, 9.61], [-3.65, 3.95, 9.85], [-1.82, 10.06, 12.11], [0.0, 7.91, 12.3], [-3.65, 4.16, 12.3], [-5.47, 5.75, 12.48], [-3.65, 4.33, 14.72], [-1.82, 9.68, 14.91], [-5.47, 5.93, 14.91], [0.0, 7.53, 15.1], [-5.47, 6.11, 17.33], [-3.65, 3.95, 17.52], [0.0, 7.7, 17.52], [-1.82, 9.3, 17.71], [-0.06, 7.9, 19.95], [-5.44, 5.78, 20.23], [-1.85, 9.58, 20.12], [-3.65, 3.62, 20.48], [-1.94, 9.63, 22.48], [-3.65, 7.65, 22.72], [-3.7, 11.12, 23.02], [-4.81, 5.47, 23.51], [1.82, 6.49, 6.99], [-7.29, 11.82, 6.88], [-7.3, 7.96, 7.05], [-9.12, 9.63, 7.24], [-7.29, 8.25, 9.4], [1.83, 6.09, 9.67], [-9.12, 9.88, 9.61], [-7.29, 11.45, 9.85], [-9.12, 10.06, 12.11], [-7.29, 7.91, 12.3], [-7.29, 11.66, 12.3], [1.82, 5.75, 12.48], [-7.29, 11.83, 14.72], [-9.12, 9.68, 14.91], [1.82, 5.93, 14.91], [-7.29, 7.53, 15.1], [1.82, 6.11, 17.33], [-7.29, 11.45, 17.52], [-7.29, 7.7, 17.52], [-9.12, 9.3, 17.71], [-7.25, 7.92, 19.96], [1.77, 5.73, 20.2], [-9.11, 9.49, 20.15], [-7.31, 11.18, 20.48], [-8.98, 9.58, 22.47], [3.37, 7.33, 22.9], [0.04, 3.33, 22.96], [1.2, 5.46, 23.5], [-1.83, 6.49, 6.99], [0.0, 4.32, 6.88], [-0.0, 0.46, 7.05], [-1.82, 2.13, 7.24], [0.0, 0.75, 9.4], [-1.82, 6.09, 9.67], [-1.83, 2.38, 9.61], [-0.0, 3.95, 9.85], [-1.82, 2.56, 12.11], [0.0, 0.41, 12.3], [0.0, 4.16, 12.3], [-1.82, 5.75, 12.48], [0.0, 4.33, 14.72], [-1.82, 2.18, 14.91], [-1.82, 5.93, 14.91], [0.0, 0.03, 15.1], [-1.82, 6.11, 17.33], [0.0, 3.95, 17.52], [0.0, 0.2, 17.52], [-1.82, 1.8, 17.71], [0.01, 0.38, 19.95], [-1.84, 5.7, 20.13], [-1.83, 1.99, 20.13], [-0.0, 3.58, 20.48], [-1.85, 1.96, 22.42], [-0.29, 7.43, 22.67], [-3.66, 3.37, 22.98], [-1.79, 4.63, 23.79], [-3.15, 9.59, 36.37], [-5.55, 12.94, 35.98], [2.85, 7.38, 35.69], [-5.61, 10.04, 35.61], [-3.18, 11.91, 35.28], [-9.31, 7.84, 35.25], [-6.78, 13.66, 33.89], [-3.12, 9.58, 33.73], [-5.57, 11.49, 33.36], [-8.01, 6.61, 33.26], [-5.62, 8.52, 32.94], [-3.13, 11.96, 32.69], [-4.32, 10.25, 31.48], [-6.71, 13.71, 31.28], [-7.97, 8.12, 30.94], [-6.74, 10.72, 30.82], [-4.35, 12.62, 30.47], [-5.52, 8.57, 30.27], [3.03, 6.88, 29.05], [-4.19, 10.3, 28.82], [-6.65, 12.23, 28.52], [-9.12, 7.37, 28.37], [-6.72, 9.23, 28.05], [-4.26, 12.69, 27.83], [-5.37, 10.99, 26.51], [3.18, 6.93, 26.45], [-4.22, 8.76, 26.09], [-2.92, 11.41, 26.14], [-5.47, 13.23, 25.4], [-6.65, 9.31, 25.46], [-8.02, 9.59, 36.37], [0.53, 5.44, 35.98], [-2.01, 7.38, 35.69], [0.47, 2.54, 35.61], [-8.04, 11.91, 35.28], [0.42, 7.84, 35.25], [-0.7, 6.16, 33.89], [-7.99, 9.58, 33.73], [0.51, 3.99, 33.36], [1.72, 6.61, 33.26], [0.46, 1.02, 32.94], [-7.99, 11.96, 32.69], [-9.18, 10.25, 31.48], [-0.63, 6.21, 31.28], [1.76, 8.12, 30.94], [-0.67, 3.22, 30.82], [1.72, 5.14, 30.47], [-10.39, 8.58, 30.26], [-1.82, 6.87, 29.02], [-9.08, 10.32, 28.83], [-0.6, 4.72, 28.43], [0.62, 7.39, 28.35], [-0.63, 1.76, 28.0], [1.82, 5.21, 27.84], [0.65, 3.55, 26.43], [-1.72, 6.98, 26.36], [-9.1, 8.77, 26.01], [-7.81, 11.4, 26.2], [0.83, 5.85, 25.4], [-0.63, 1.84, 25.49], [-1.94, 2.09, 36.37], [-4.33, 5.44, 35.98], [-6.87, 7.38, 35.69], [-0.75, 10.04, 35.61], [-1.96, 4.41, 35.28], [-4.45, 7.84, 35.25], [-5.57, 6.16, 33.89], [-1.91, 2.08, 33.73], [-4.35, 3.99, 33.36], [-3.15, 6.61, 33.26], [-0.76, 8.52, 32.94], [-1.92, 4.46, 32.69], [-3.1, 2.75, 31.48], [-5.49, 6.21, 31.28], [-3.1, 8.12, 30.94], [-1.88, 10.72, 30.82], [-3.13, 5.14, 30.44], [-0.66, 8.58, 30.24], [-6.7, 6.87, 29.05], [-3.0, 2.86, 28.78], [-5.44, 4.73, 28.48], [-4.24, 7.34, 28.38], [-1.84, 9.21, 27.93], [-3.01, 5.2, 27.74], [-4.11, 3.51, 26.44], [-6.69, 6.94, 26.43], [0.66, 8.8, 26.03], [-1.74, 4.24, 25.69], [-4.44, 5.81, 25.41], [-1.8, 9.32, 25.25]], "largest_force_eV_per_A": 0.114}, "notes_on_the_results": {"warnings": ["The slab of KPrO₂ carries a field, by which its levels are put 0.23 eV lower at the interface than in its middle. The values are less sure for that.", "The crystals have begun to react or mix, and the values include that. These atoms have lost at least half of their shortest bonds to their own crystal, and are bonded to the other: 1 O of KPrO₂ (from Pr to Ta).", "Relaxation hadn't settled in the joined cell (0.11 eV/Å)."]}, "run_times": ["structure search with the learned potential PET-MAD and D3 (202 atoms): 454 s on 16 vCPUs (AMD EPYC).", "r²SCAN+rVV10 potentials and edges of a bulk crystal in our DFT code (4 atoms): 7 s on 16 vCPUs (AMD EPYC).", "HSE06 band edges of a bulk crystal in our DFT code (4 atoms): 38 s on 16 vCPUs (AMD EPYC).", "r²SCAN+rVV10 relaxation of a slab in our DFT code, 3 runs (202 atoms): 3,829 to 9,594 s each on 16 vCPUs (Intel Xeon).", "r²SCAN+rVV10 single point of a slab in our DFT code, 2 runs (202 atoms): 2,641 to 8,041 s each on 60 vCPUs (AMD EPYC, Intel Xeon).", "r²SCAN+rVV10 relaxation of a slab in our DFT code, 5 runs (90 to 202 atoms): 131 to 1,940 s each on 16 vCPUs (Intel Xeon).", "r²SCAN+rVV10 single point of a slab in our DFT code, 4 runs (90 to 112 atoms): 134 to 322 s each on 16 vCPUs (Intel Xeon).", "r²SCAN+rVV10 relaxation of a slab in our DFT code (202 atoms): 6,762 s on 16 vCPUs (Intel Xeon).", "r²SCAN+rVV10 single point of a slab in our DFT code (202 atoms): 437 s on 60 vCPUs (AMD EPYC)."]}